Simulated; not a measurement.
{"formula": "Cs3V5O14", "space_group": "P31m", "property": "effective masses", "method": {"name": "r²SCAN without spin–orbit coupling or phonons, as the bare bands' conductivity masses, averaged over each edge's carriers at 300 K", "program": "The DFT code and BoltzTraP2 26.3.1", "known_error": "We have no test on bands as narrow as its holes', whose masses depend strongly on the functional, and whose real carriers often hop as small polarons, while in our tests the electrons' masses of 12 semiconductors were 8% off HSE06's."}, "notes": ["A carrier's mass is the harmonic mean over directions.", "The distance to the next band is the least at one k-point, among the states within 0.1 eV of the edge.", "Values are capped at 50 mₑ. A heavier mass is only rough, and the interpolation's noise can make it far too light.", "The remaining notes are on the crystal's structure and ground state.", "In our tests on thirteen oxides of pentavalent V, the gap in r²SCAN was from 13% narrower than the measured one to 30% wider, and more often wider."], "structure": {"cell": {"a": 8.666, "c": 5.889}, "sites": [["Cs", "3c", 0.3817, 0, 0], ["V", "2b", "1/3", "2/3", 0.4797], ["V", "3c", 0.7695, 0, 0.4974], ["O", "2b", "1/3", "2/3", 0.7556], ["O", "3c", 0.1667, 0, 0.4442], ["O", "3c", 0.7436, 0, 0.7663], ["O", "6d", 0.1691, 0.7087, 0.3783]], "relaxed_in": "r²SCAN", "starting_structure": "a guess, made by putting other elements into another crystal's structure, and relaxing or resizing it with learned potentials"}, "values": {"electron_mass_mₑ": 2.2, "electron_masses_by_direction_mₑ": {"in the ab plane": 1.5, "along c": "over 50"}, "electron_density_of_states_mass_mₑ": 6.7, "effective_density_of_conduction_states_at_300_K_per_cm3": 4.4e+20, "conduction_bottom_at": "Γ", "distance_to_the_next_conduction_band_eV": 0.0, "hole_mass_mₑ": 3.6, "hole_masses_by_direction_mₑ": {"in the ab plane": 2.4, "along c": "over 50"}, "hole_density_of_states_mass_mₑ": 11, "effective_density_of_valence_states_at_300_K_per_cm3": 9.3e+20, "valence_top_at": "L", "distance_to_the_next_valence_band_eV": 0.01}, "ground_state": {"method": "r²SCAN", "program": "dft", "energy_above_hull_meV_per_atom": 0, "magnetic_order": "none"}, "notes_on_the_results": {"notes": ["Electrons, whose edge lies at Γ: 1.48 mₑ in the ab plane and 610 along c, with a harmonic mean of 2.21. Their density-of-states mass, with all bands and valleys, is 6.75 mₑ. Two bands meet at the edge, to within 5 meV.", "Holes, whose edge lies at L: 2.37 mₑ in the ab plane and 790 along c, with a harmonic mean of 3.55. Their density-of-states mass, with all bands and valleys, is 11.1 mₑ. At the edge's own wavevector, the next band lies 0.30 eV lower. Among the states within 0.1 eV of the edge, that vertical distance falls to about 0.01 eV."]}, "run_times": {"this_property": ["r²SCAN single point with band energies, 6 runs (22 atoms, 36 k-points): from 12 s (bands at 26 k-points) to 52 s (bands at 320 k-points) on 16 vCPUs (Intel Xeon), summing to 3.8 min.", "BoltzTraP2, band interpolation and Boltzmann transport (22 atoms, 5 bands, 549 irreducible k-points): 14 s on 4 vCPUs (AMD EPYC).", "Together these used 62 vCPU-minutes."]}}